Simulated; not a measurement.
{"formula": "K2PbP2O7", "space_group": "P-1", "property": "effective masses", "method": {"name": "r²SCAN without spin–orbit coupling or phonons, as the bare bands' conductivity masses, averaged over each edge's carriers at 300 K", "program": "The DFT code and BoltzTraP2 26.3.1"}, "notes": ["A carrier's mass is the harmonic mean over directions.", "The distance to the next band is the least at one k-point, among the states within 0.1 eV of the edge.", "Spin–orbit coupling on its heavy atoms can change the masses markedly.", "Coordinates of k are in the reciprocal axes of the conventional cell.", "The remaining notes are on the crystal's structure and ground state.", "The gap in r²SCAN is typically 20 to 30% too narrow, by our tests.", "With spin–orbit coupling a gap in r²SCAN is usually too narrow, so it needn't be nearer the real one than the gap without."], "caution": "Some of these results are doubtful; see the notes after them.", "structure": {"cell": {"a": 5.646, "b": 6.928, "c": 10.053, "alpha": 103.23, "beta": 98.32, "gamma": 105.92}, "sites": [["K", "2i", 0.112, 0.2655, 0.0047], ["K", "2i", 0.329, 0.5925, 0.7672], ["Pb", "2i", 0.139, 0.1442, 0.378], ["P", "2i", 0.2742, 0.6722, 0.3732], ["P", "2i", 0.4834, 0.8877, 0.176], ["O", "2i", 0.0565, 0.7601, 0.3529], ["O", "2i", 0.2015, 0.4477, 0.279], ["O", "2i", 0.2461, 0.9851, 0.817], ["O", "2i", 0.3086, 0.0239, 0.1844], ["O", "2i", 0.3771, 0.6915, 0.0541], ["O", "2i", 0.3857, 0.6955, 0.5244], ["O", "2i", 0.4962, 0.1868, 0.6802]], "relaxed_in": "r²SCAN", "starting_structure": "a guess, made by putting other elements into another crystal's structure, and relaxing or resizing it with learned potentials"}, "values": {"electron_mass_mₑ": 1.3, "electron_masses_by_direction_mₑ": {"at 22° from the normal to the bc plane": 0.79, "at 22° from [1−11]": 1.5, "at 18° from the normal to the ab plane": 2.4}, "electron_density_of_states_mass_mₑ": 1.4, "effective_density_of_conduction_states_at_300_K_per_cm3": 4.1e+19, "conduction_bottom_at": "zone-boundary point k = (0.5, −0.5, 0)", "distance_to_the_next_conduction_band_eV": 0.17, "hole_mass_mₑ": 11, "hole_masses_by_direction_mₑ": {"at 6° from b": 4.4, "at 15° from [10−1]": 38, "at 25° from [111]": 50}, "hole_density_of_states_mass_mₑ": 13, "effective_density_of_valence_states_at_300_K_per_cm3": 1.1e+21, "valence_top_at": "near k = (0.23, −0.54, 0.48)", "distance_to_the_next_valence_band_eV": 0.02}, "ground_state": {"method": "r²SCAN", "program": "dft", "energy_above_hull_meV_per_atom": 0, "magnetic_order": "none"}, "notes_on_the_results": {"notes": ["HSE06 puts the valence top at zone-boundary point k = (0.5, −0.5, 0.5), so the holes' masses may differ from these."], "on_the_method": {"known_error": "We have no test on bands as narrow as its holes', whose masses depend strongly on the functional, and whose real carriers often hop as small polarons."}}, "run_times": {"this_property": ["r²SCAN single point with band energies, 6 runs (24 atoms, 36 k-points): from 13 s (bands at 86 k-points) to 49 s (bands at 320 k-points) on 16 vCPUs (Intel Xeon), summing to 3.0 min.", "BoltzTraP2, band interpolation and Boltzmann transport (24 atoms, 5 bands, 603 irreducible k-points): 7 s on 4 vCPUs (Intel Xeon).", "Together these used 48 vCPU-minutes."]}}